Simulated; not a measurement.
{"material": "Pnma Ca₂GeO₄(100) on I4/mmm Bi₂O₂Se(112)", "family": "junctions of semiconductors and insulators", "design": {"substrate": "Bi2O2Se", "film": "Ca2GeO4", "fit": 1}, "method": "One abrupt interface between two stoichiometric slabs in vacuum, at 0 K, with the film strained to the substrate. Indices are on the axes of each space group's standard setting. Each crystal was relaxed beforehand in r²SCAN+rVV10 in VASP. The learned potential PET-MAD ranked its faces and endings, and with D3 chose the arrangement, and but for magnetic metals and some other magnets set the film's thinning and inner displacements and each slab's far face, which DFT holds as they are. r²SCAN+rVV10 in our DFT code (PAW, 480 eV, dipole correction) relaxed up to 6 Å on each side of the interface, and the same atoms of each slab alone, for up to three pairs of endings. The values are those of the pair with the highest work of separation less the cost of its two cuts, which is the potential's less what the bare slabs gain in DFT. Band edges are those of the unstrained bulk crystals in HSE06, plus any spin–orbit shift, lined up by the atoms' potentials in each slab's middle, and followed to the interface along any field there. The spin–orbit shifts of Bi₂O₂Se are HSE06's own, on that build. They're how far the whole zone's edges move, against the mean potential, when the coupling is turned on. The spin–orbit shifts of Ca₂GeO₄ are from r²SCAN in VASP.", "check_against_measurements": {"summary": "The valence offsets were compared with published measurements on 103 pairs, whatever face was measured, and the conduction offsets on 40, many of them derived from measured gaps. They were 0.91 and 0.93 eV off (root mean square). Half of the valence offsets were within 0.38 eV, but 19 missed by over 1 eV, and the worst by 3.9 eV. Sorted afterwards, those with a face that is said to be made neutral by a partly filled plane, or with a warning of a field, did no better than predicting no change, and those with a gap of over 6 eV were about 1.2 eV off. The work and the dipole are unchecked. About a fifth of the library was added after this comparison: most of its magnets, ordered alloys and semimetals, every crystal of over 24 atoms, and those with Pr, Nd or a noble gas.", "properties": {"valence offset": {"bar": "missed, with a mean error in a change of 0.92 eV, against a bar of 0.35 and 1.76 for predicting no change", "least_change_taken_as_resolved": "0.95 eV"}, "conduction offset": {"bar": "missed, with a mean error in a change of 0.70 eV, against a bar of 0.35 and 1.42 for predicting no change", "least_change_taken_as_resolved": "0.95 eV"}}}, "known_limit": "Our DFT code often warns that a k-mesh, which is shifted off Γ, lacks the crystal's symmetry. For 107 bulk crystals with that warning, the HSE06 gaps were within 0.1 eV of VASP's. Its effect on the slabs is untested.", "warnings": ["Only those faces of Ca₂GeO₄ that have small cells were tried, so it may have one of lower energy.", "Nothing tests how far the two crystals would react in time, or whether this interface could be grown. Other faces, endings or oxygen contents can give very different values."], "caution": "Some of these results are doubtful; see the notes after them.", "substrate": {"formula": "Bi2O2Se", "space_group": "I4/mmm", "lattice_lengths_A": [3.884, 3.884, 12.224], "face": "(112)", "cells_in_the_ending": 1, "outer_planes_before_relaxing": "Bi, O₂Se at 0.7 Å, Bi at 1.5 Å, Bi at 2.5 Å", "on_the_relaxed_bare_face": "each element's outermost atom lies at a depth of 0.0 Å for Bi, 0.3 Å for O and 0.4 Å for Se", "hse06_gap_eV": 0.86, "r2scan_rvv10_gap_without_spin_orbit_coupling_eV": 0.85, "spin_orbit_coupling_included": true, "bare_ionisation_energy_eV": 5.27, "bare_electron_affinity_eV": 4.41}, "film": {"formula": "Ca2GeO4", "space_group": "Pnma", "lattice_lengths_A": [11.354, 6.769, 5.237], "face": "(100)", "cells_in_the_ending": 1, "outer_planes_before_relaxing": "Ca, O₂ at 0.6 Å, GeO at 1.4 Å, O at 2.0 Å", "on_the_relaxed_bare_face": "each element's outermost atom lies at a depth of 0.0 Å for Ca, 0.4 Å for O and 1.1 Å for Ge", "note": "The lattice lengths are the unstrained crystal's, and the bare levels the strained film's.", "hse06_gap_eV": 5.45, "r2scan_rvv10_gap_without_spin_orbit_coupling_eV": 4.23, "spin_orbit_coupling_included": true, "bare_ionisation_energy_eV": 5.69, "bare_electron_affinity_eV": 0.24}, "fit": "1 cell of Ca₂GeO₄(100) on 1 of Bi₂O₂Se(112), with [001] along [1-10], in 36.8 Å² and 101 atoms; the film is strained by +4.9% and −1.0% in the plane and −1.8% along its normal", "values": {"valence_offset_eV": -2.02, "conduction_offset_eV": 2.57, "work_of_separation_J_per_m2": 1.26, "shortest_distance_across_A": 2.29, "interface_dipole_eV": -1.6, "alignment": "straddling (type I), with the lower conduction edge in Bi₂O₂Se and the higher valence edge in Bi₂O₂Se"}, "standard_errors": {}, "definitions": {"valence_offset_eV": "The film's valence edge less the substrate's.", "conduction_offset_eV": "The film's conduction edge less the substrate's.", "work_of_separation_J_per_m2": "The energy to part the interface into two relaxed slabs, with the film still strained.", "shortest_distance_across_A": "The shortest distance between an atom of the substrate and one of the film.", "interface_dipole_eV": "How far joining raises the film's levels against the substrate's, from where a common vacuum level puts them."}, "search": ["the learned potential PET-MAD, with D3's dispersion, relaxed 32 placings, and has a work of separation of 1.29 J/m² for this one", "Bi₂O₂Se ends, before relaxing and in one cell of its face, in Bi, O₂Se at 0.7 Å, Bi at 1.5 Å, Bi at 2.5 Å", "Ca₂GeO₄ ends, before relaxing and in one cell of its face, in Ca, O₂ at 0.6 Å, GeO at 1.4 Å, O at 2.0 Å"], "other_endings": [], "bonding": "shortest distance across 2.29 Å (O–Bi, the film's atom first); contacts within 1.17 times their covalent radii and 0.7 Å of both atoms' shortest: O–Bi 2.7 per nm² at 2.29 Å, Ca–O 5.4 per nm² at 2.35–2.46 Å", "structure": {"cell_A": [[5.494, 0.0, 0.0], [0.0, 6.701, 0.0], [0.0, 0.0, 57.6]], "symbols": "Bi O O Se Bi Bi O O Se Bi Bi O O Se Bi Bi O O Se Bi Bi O O Se Bi Bi O O Se Bi Bi O O Se Bi Bi O O Se Bi Bi O O Se Bi Ca O O Ge O O Ca Ca O O Ge O O Ca Ca O O Ge O O Ca Ca O O Ge O O Ca Ca O O Ge O O Ca Ca O O Ge O O Ca Ca O O Ge O O Ca Ca O O Ge O O Ca", "substrate_atoms": 45, "positions_from_the_learned_potential_A": [[2.74, 0.8, 7.14], [4.05, 5.79, 7.48], [1.43, 5.79, 7.48], [5.49, 2.23, 7.5], [2.74, 4.15, 8.11], [5.49, 6.31, 9.06], [1.4, 4.52, 9.88], [4.09, 4.52, 9.88], [2.75, 1.18, 9.86], [0.0, 2.85, 10.57], [2.75, 5.12, 11.66], [4.12, 3.41, 12.4], [1.37, 3.41, 12.4], [5.49, 0.05, 12.4], [2.75, 1.69, 13.13], [5.49, 3.99, 14.17], [1.37, 2.28, 14.9], [4.12, 2.28, 14.9], [2.75, 5.63, 14.9], [5.49, 0.57, 15.64], [2.75, 2.87, 16.67], [4.12, 1.15, 17.41], [1.37, 1.15, 17.41], [5.49, 4.5, 17.41], [2.75, 6.14, 18.14], [5.49, 1.74, 19.18], [1.37, 0.03, 19.91], [4.12, 0.03, 19.91], [2.75, 3.38, 19.91], [5.49, 5.01, 20.65], [2.75, 0.61, 21.68], [4.12, 5.6, 22.42], [1.37, 5.6, 22.42], [5.49, 2.25, 22.42], [2.73, 3.9, 23.11], [0.02, 6.2, 24.23], [1.39, 4.49, 24.91], [4.11, 4.47, 24.94], [2.74, 1.15, 24.92], [5.45, 2.73, 25.72], [2.77, 4.97, 26.63], [4.1, 3.31, 27.52], [1.44, 3.3, 27.33], [0.03, 0.03, 27.26], [2.63, 1.57, 27.93], [3.28, 0.71, 50.46], [4.23, 5.52, 50.09], [4.23, 2.61, 50.09], [3.55, 4.06, 49.36], [1.82, 4.06, 49.14], [1.87, 0.71, 48.84], [0.39, 2.43, 48.34], [0.39, 5.69, 48.33], [4.39, 4.06, 47.78], [4.46, 0.71, 47.36], [2.71, 0.71, 47.22], [1.91, 6.03, 46.47], [1.91, 2.09, 46.47], [3.07, 4.06, 45.91], [0.29, 0.71, 45.24], [4.64, 5.44, 44.62], [4.64, 2.69, 44.62], [5.45, 4.06, 43.85], [1.72, 4.06, 43.79], [1.52, 0.72, 43.32], [3.08, 2.39, 42.78], [3.08, 5.74, 42.78], [4.64, 4.06, 42.25], [4.44, 0.71, 41.77], [0.71, 0.71, 41.72], [1.52, 6.03, 40.94], [1.52, 2.09, 40.94], [0.37, 4.06, 40.33], [3.12, 0.71, 39.67], [4.26, 5.44, 39.05], [4.27, 2.68, 39.05], [3.46, 4.06, 38.27], [1.69, 4.06, 38.22], [1.89, 0.71, 37.74], [0.33, 2.39, 37.21], [0.33, 5.74, 37.21], [4.27, 4.06, 36.68], [4.47, 0.71, 36.2], [2.7, 0.71, 36.14], [1.89, 6.04, 35.37], [1.89, 2.09, 35.37], [3.04, 4.06, 34.75], [0.3, 0.7, 34.09], [4.65, 5.44, 33.48], [4.65, 2.67, 33.5], [5.45, 4.05, 32.72], [1.71, 4.04, 32.67], [1.57, 0.71, 32.19], [3.1, 2.34, 31.72], [3.09, 5.73, 31.64], [4.61, 4.02, 31.13], [4.49, 0.72, 30.78], [0.72, 0.63, 30.62], [1.46, 5.87, 29.95], [1.48, 2.09, 29.85], [0.25, 4.08, 29.2]], "relaxed_positions_A": [[2.74, 0.8, 7.14], [4.05, 5.79, 7.48], [1.43, 5.79, 7.48], [5.49, 2.23, 7.5], [2.74, 4.15, 8.11], [5.49, 6.31, 9.06], [1.4, 4.52, 9.88], [4.09, 4.52, 9.88], [2.75, 1.18, 9.86], [0.0, 2.85, 10.57], [2.75, 5.12, 11.66], [4.12, 3.41, 12.4], [1.37, 3.41, 12.4], [5.49, 0.05, 12.4], [2.75, 1.69, 13.13], [5.49, 3.99, 14.17], [1.37, 2.28, 14.9], [4.12, 2.28, 14.9], [2.75, 5.63, 14.9], [5.49, 0.57, 15.64], [2.75, 2.87, 16.67], [4.12, 1.15, 17.41], [1.37, 1.15, 17.41], [5.49, 4.5, 17.41], [2.75, 6.14, 18.14], [5.49, 1.74, 19.18], [1.37, 0.03, 19.91], [4.12, 0.03, 19.91], [2.75, 3.38, 19.91], [5.49, 5.01, 20.65], [2.75, 0.61, 21.68], [4.12, 5.6, 22.42], [1.37, 5.6, 22.42], [5.49, 2.25, 22.42], [2.73, 3.91, 23.12], [0.01, 6.2, 24.23], [1.39, 4.49, 24.92], [4.1, 4.48, 24.94], [2.75, 1.14, 24.93], [5.43, 2.74, 25.75], [2.76, 4.98, 26.63], [4.11, 3.32, 27.53], [1.44, 3.3, 27.35], [0.04, 0.04, 27.26], [2.61, 1.57, 27.94], [3.29, 0.71, 50.47], [4.24, 5.52, 50.1], [4.24, 2.61, 50.1], [3.55, 4.06, 49.37], [1.83, 4.06, 49.14], [1.88, 0.71, 48.84], [0.4, 2.43, 48.34], [0.4, 5.69, 48.34], [4.39, 4.06, 47.78], [4.46, 0.71, 47.37], [2.71, 0.71, 47.23], [1.92, 6.03, 46.48], [1.92, 2.09, 46.48], [3.07, 4.06, 45.92], [0.29, 0.71, 45.25], [4.64, 5.44, 44.63], [4.64, 2.69, 44.63], [5.45, 4.06, 43.85], [1.72, 4.06, 43.8], [1.52, 0.72, 43.32], [3.08, 2.39, 42.79], [3.08, 5.74, 42.79], [4.64, 4.06, 42.26], [4.44, 0.71, 41.78], [0.71, 0.71, 41.72], [1.52, 6.03, 40.95], [1.52, 2.09, 40.95], [0.38, 4.06, 40.33], [3.13, 0.71, 39.67], [4.27, 5.44, 39.06], [4.27, 2.68, 39.06], [3.46, 4.06, 38.28], [1.7, 4.06, 38.22], [1.9, 0.71, 37.75], [0.34, 2.39, 37.22], [0.34, 5.74, 37.22], [4.27, 4.06, 36.68], [4.47, 0.71, 36.21], [2.71, 0.71, 36.15], [1.9, 6.04, 35.38], [1.9, 2.09, 35.38], [3.04, 4.06, 34.76], [0.3, 0.7, 34.1], [4.65, 5.44, 33.48], [4.65, 2.67, 33.5], [5.45, 4.05, 32.72], [1.71, 4.04, 32.67], [1.57, 0.71, 32.2], [3.1, 2.34, 31.72], [3.09, 5.73, 31.65], [4.61, 4.03, 31.12], [4.49, 0.72, 30.78], [0.73, 0.63, 30.63], [1.48, 5.89, 29.95], [1.47, 2.1, 29.86], [0.25, 4.09, 29.21]], "largest_force_eV_per_A": 0.047}, "notes_on_the_results": {"warnings": ["The comparison with measurements had no search of the whole zone, and took every spin–orbit shift from r²SCAN, so it doesn't test how the edges of Bi₂O₂Se are found here."]}, "run_times": ["structure search with the learned potential PET-MAD and D3 (101 atoms): 158 s on 16 vCPUs (Intel Xeon).", "r²SCAN+rVV10 potentials and edges of a bulk crystal in our DFT code, 2 runs (5 to 28 atoms): 5 to 8 s each on 16 vCPUs (AMD EPYC).", "HSE06 band edges of a bulk crystal in our DFT code (5 atoms): 6 s on 16 vCPUs (AMD EPYC).", "HSE06 band edges of a bulk crystal in our DFT code (28 atoms): 22 s on 60 vCPUs (AMD EPYC).", "r²SCAN+rVV10 relaxation of a slab in our DFT code, 3 runs (45 to 101 atoms): 79 to 393 s each on 16 vCPUs (AMD EPYC).", "r²SCAN+rVV10 single point of a slab in our DFT code, 3 runs (45 to 101 atoms): 29 to 199 s each on 16 vCPUs (AMD EPYC).", "HSE06 band edges of Bi₂O₂Se, at listed points and over the zone, in our DFT code (5 atoms): 14 s on 16 vCPUs (AMD EPYC).", "HSE06 band edges of Bi₂O₂Se over the zone, without and with spin–orbit coupling, each started from r²SCAN, in our DFT code (5 atoms): 34 s on 16 vCPUs (Intel Xeon).", "HSE06 band edges of Ca₂GeO₄, at listed points and over the zone, in our DFT code (28 atoms): 24 s on 16 vCPUs (AMD EPYC)."]}